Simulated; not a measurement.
{"material": "P2₁/m Zn₃Mo₂O₉(101) on R-3m SrZrN₂(10-14)", "family": "junctions of semiconductors and insulators", "design": {"substrate": "SrZrN2", "film": "Zn3Mo2O9", "fit": 1}, "method": "One abrupt interface between two stoichiometric slabs in vacuum, at 0 K, with the film strained to the substrate. Indices are on the axes of each space group's standard setting. Each crystal was relaxed beforehand in r²SCAN+rVV10 in VASP. The learned potential PET-MAD ranked its faces and endings, and with D3 chose the arrangement, and but for magnetic metals and some other magnets set the film's thinning and inner displacements and each slab's far face, which DFT holds as they are. r²SCAN+rVV10 in our DFT code (PAW, 480 eV, dipole correction) relaxed up to 6 Å on each side of the interface, and the same atoms of each slab alone, for up to three pairs of endings. The values are those of the pair with the highest work of separation less the cost of its two cuts, which is the potential's less what the bare slabs gain in DFT. Band edges are those of the unstrained bulk crystals in HSE06, plus any spin–orbit shift from r²SCAN in VASP, lined up by the atoms' potentials in each slab's middle, and followed to the interface along any field there.", "check_against_measurements": {"summary": "The valence offsets were compared with published measurements on 103 pairs, whatever face was measured, and the conduction offsets on 40, many of them derived from measured gaps. They were 0.91 and 0.93 eV off (root mean square). Half of the valence offsets were within 0.38 eV, but 19 missed by over 1 eV, and the worst by 3.9 eV. Sorted afterwards, those with a face that is said to be made neutral by a partly filled plane, or with a warning of a field, did no better than predicting no change, and those with a gap of over 6 eV were about 1.2 eV off. The work and the dipole are unchecked. About a fifth of the library was added after this comparison: most of its magnets, ordered alloys and semimetals, every crystal of over 24 atoms, and those with Pr, Nd or a noble gas.", "properties": {"valence offset": {"bar": "missed, with a mean error in a change of 0.92 eV, against a bar of 0.35 and 1.76 for predicting no change", "least_change_taken_as_resolved": "0.95 eV"}, "conduction offset": {"bar": "missed, with a mean error in a change of 0.70 eV, against a bar of 0.35 and 1.42 for predicting no change", "least_change_taken_as_resolved": "0.95 eV"}}}, "known_limit": "Our DFT code often warns that a k-mesh, which is shifted off Γ, lacks the crystal's symmetry. For 107 bulk crystals with that warning, the HSE06 gaps were within 0.1 eV of VASP's. Its effect on the slabs is untested.", "warnings": ["Only those faces of Zn₃Mo₂O₉ that have small cells were tried, so it may have one of lower energy.", "Nothing tests how far the two crystals would react in time, or whether this interface could be grown. Other faces, endings or oxygen contents can give very different values."], "caution": "Some of these results are doubtful; see the notes after them.", "substrate": {"formula": "SrZrN2", "space_group": "R-3m", "lattice_lengths_A": [3.37, 3.37, 17.731], "face": "(10-14)", "cells_in_the_ending": 1, "outer_planes_before_relaxing": "SrZrN, N at 0.3 Å, SrZrN at 2.5 Å, N at 2.8 Å", "on_the_relaxed_bare_face": "each element's outermost atom lies at a depth of 0.0 Å for Sr, 0.2 Å for N and 0.4 Å for Zr", "hse06_gap_eV": 1.15, "r2scan_rvv10_gap_without_spin_orbit_coupling_eV": 0.6, "spin_orbit_coupling_included": true, "bare_ionisation_energy_eV": 3.5, "bare_electron_affinity_eV": 2.35}, "film": {"formula": "Zn3Mo2O9", "space_group": "P2_1/m", "lattice_lengths_A": [7.721, 7.091, 8.348], "face": "(101)", "cells_in_the_ending": 1, "outer_planes_before_relaxing": "ZnO₂, O at 0.3 Å, MoO at 1.0 Å, ZnMoO₄ at 1.6 Å (the cut goes through a plane of Zn₂O₄, and leaves it partly filled, with ZnO₂)", "on_the_relaxed_bare_face": "each element's outermost atom lies at a depth of 0.0 Å for O, 0.3 Å for Zn and 0.9 Å for Mo", "note": "The lattice lengths are the unstrained crystal's, and the bare levels the strained film's.", "hse06_gap_eV": 4.4, "r2scan_rvv10_gap_without_spin_orbit_coupling_eV": 3.17, "spin_orbit_coupling_included": true, "bare_ionisation_energy_eV": 7.81, "bare_electron_affinity_eV": 3.41}, "fit": "1 cell of Zn₃Mo₂O₉(101) on 4 of SrZrN₂(10-14), with [010] along [20-2-1], in 95.4 Å² and 300 atoms; the film is strained by −0.2% and −1.8% in the plane and +1.1% along its normal", "values": {"valence_offset_eV": -2.97, "conduction_offset_eV": 0.29, "work_of_separation_J_per_m2": 1.18, "shortest_distance_across_A": 1.85, "interface_dipole_eV": 1.35, "alignment": "straddling (type I), with the lower conduction edge in SrZrN₂ and the higher valence edge in SrZrN₂"}, "standard_errors": {}, "definitions": {"valence_offset_eV": "The film's valence edge less the substrate's.", "conduction_offset_eV": "The film's conduction edge less the substrate's.", "work_of_separation_J_per_m2": "The energy to part the interface into two relaxed slabs, with the film still strained.", "shortest_distance_across_A": "The shortest distance between an atom of the substrate and one of the film.", "interface_dipole_eV": "How far joining raises the film's levels against the substrate's, from where a common vacuum level puts them."}, "search": ["the learned potential PET-MAD, with D3's dispersion, relaxed 32 placings, and has a work of separation of 1.31 J/m² for this one", "SrZrN₂ ends, before relaxing and in one cell of its face, in SrZrN, N at 0.3 Å, SrZrN at 2.5 Å, N at 2.8 Å", "Zn₃Mo₂O₉ ends, before relaxing and in one cell of its face, in ZnO₂, O at 0.3 Å, MoO at 1.0 Å, ZnMoO₄ at 1.6 Å (the cut goes through a plane of Zn₂O₄, and leaves it partly filled, with ZnO₂)"], "other_endings": [], "bonding": "shortest distance across 1.85 Å (Zn–N, the film's atom first); contacts within 1.17 times their covalent radii and 0.7 Å of both atoms' shortest: Zn–N 2.1 per nm² at 1.85–1.88 Å, O–Zr 3.1 per nm² at 2.38–2.54 Å, O–Sr 6.3 per nm² at 2.56–2.74 Å", "structure": {"cell_A": [[0.0, 7.076, 0.0], [-13.479, 0.0, 0.0], [0.0, 0.0, 57.6]], "symbols": "N Sr Zr N N Sr Zr N N Sr Zr N N Sr Zr N N Sr Zr N N Sr Zr N N Sr Zr N N Sr Zr N N Sr Zr N N Sr Zr N N Sr Zr N N Sr Zr N N Sr Zr N N Sr Zr N N Sr Zr N N Sr Zr N N Sr Zr N N Sr Zr N N Sr Zr N N Sr Zr N N Sr Zr N N Sr Zr N N Sr Zr N N Sr Zr N N Sr Zr N N Sr Zr N N Sr Zr N N Sr Zr N N Sr Zr N N Sr Zr N N Sr Zr N N Sr Zr N N Sr Zr N N Sr Zr N N Sr Zr N N Sr Zr N N Sr Zr N N Sr Zr N N Sr Zr N N Sr Zr N O O Zn O O Mo O O Zn Mo O O O Zn Zn O O O Mo Zn O O Mo O O Zn O O O O Zn O O Mo O O Zn Mo O O O Zn Zn O O O Mo Zn O O Mo O O Zn O O O O Zn O O Mo O O Zn Mo O O O Zn Zn O O O Mo Zn O O Mo O O Zn O O O O Zn O O Mo O O Zn Mo O O O Zn Zn O O O Mo Zn O O Mo O O Zn O O O O Zn O O Mo O O Zn Mo O O O Zn Zn O O O Mo Zn O O Mo O O Zn O O", "substrate_atoms": 160, "positions_from_the_learned_potential_A": [[-6.75, 1.75, 6.82], [-8.42, 6.74, 6.6], [-8.42, 3.19, 7.03], [-6.75, 4.77, 7.04], [-8.43, 3.31, 9.11], [-6.74, 1.27, 9.27], [-6.74, 4.92, 9.24], [-8.43, 6.38, 9.4], [-6.74, 4.93, 11.53], [-8.42, 2.92, 11.69], [-8.42, 6.46, 11.69], [-6.74, 0.91, 11.85], [-8.42, 6.54, 13.97], [-6.74, 4.52, 14.13], [-6.74, 0.99, 14.13], [-8.42, 2.51, 14.29], [-6.74, 1.07, 16.4], [-8.42, 6.13, 16.57], [-8.42, 2.59, 16.57], [-6.74, 4.11, 16.73], [-8.42, 2.67, 18.84], [-6.74, 0.66, 19.0], [-6.74, 4.2, 19.0], [-8.42, 5.72, 19.16], [-6.74, 4.28, 21.28], [-8.42, 2.26, 21.44], [-8.42, 5.8, 21.44], [-6.74, 0.25, 21.6], [-8.42, 5.88, 23.72], [-6.74, 3.87, 23.88], [-6.74, 0.33, 23.88], [-8.42, 1.85, 24.04], [-6.74, 0.4, 26.11], [-8.4, 5.54, 26.45], [-8.43, 1.9, 26.36], [-6.75, 3.5, 26.5], [-8.44, 2.03, 28.48], [-10.17, 0.18, 28.96], [-10.2, 3.59, 28.61], [-8.62, 5.11, 29.06], [-3.38, 1.75, 6.82], [-5.05, 6.74, 6.6], [-5.05, 3.19, 7.03], [-3.38, 4.77, 7.04], [-5.06, 3.31, 9.11], [-3.37, 1.27, 9.27], [-3.37, 4.92, 9.24], [-5.06, 6.38, 9.4], [-3.37, 4.93, 11.53], [-5.05, 2.92, 11.69], [-5.05, 6.46, 11.69], [-3.37, 0.91, 11.85], [-5.05, 6.54, 13.97], [-3.37, 4.52, 14.13], [-3.37, 0.99, 14.13], [-5.05, 2.51, 14.29], [-3.37, 1.07, 16.4], [-5.05, 6.13, 16.57], [-5.05, 2.59, 16.57], [-3.37, 4.11, 16.73], [-5.05, 2.67, 18.84], [-3.37, 0.66, 19.0], [-3.37, 4.2, 19.0], [-5.05, 5.72, 19.16], [-3.37, 4.28, 21.28], [-5.05, 2.26, 21.44], [-5.05, 5.8, 21.44], [-3.37, 0.25, 21.6], [-5.05, 5.88, 23.72], [-3.37, 3.87, 23.88], [-3.37, 0.33, 23.88], [-5.05, 1.85, 24.04], [-3.36, 0.38, 26.13], [-5.06, 5.51, 26.39], [-5.06, 1.87, 26.32], [-3.34, 3.44, 26.43], [-5.1, 2.02, 28.41], [-6.74, 0.09, 29.34], [-6.66, 3.41, 28.62], [-5.12, 5.03, 28.88], [-0.01, 1.75, 6.82], [-1.68, 6.74, 6.6], [-1.68, 3.19, 7.03], [-0.01, 4.77, 7.04], [-1.69, 3.31, 9.11], [-13.48, 1.27, 9.27], [-0.0, 4.92, 9.24], [-1.69, 6.38, 9.4], [-0.0, 4.93, 11.53], [-1.68, 2.92, 11.69], [-1.68, 6.46, 11.69], [-0.0, 0.91, 11.85], [-1.68, 6.54, 13.97], [-0.0, 4.52, 14.13], [-0.0, 0.99, 14.13], [-1.68, 2.51, 14.29], [-0.0, 1.07, 16.4], [-1.68, 6.13, 16.57], [-1.68, 2.59, 16.57], [-0.0, 4.11, 16.73], [-1.68, 2.67, 18.84], [-0.0, 0.66, 19.0], [-0.0, 4.2, 19.0], [-1.68, 5.72, 19.16], [-0.0, 4.28, 21.28], [-1.68, 2.26, 21.44], [-1.68, 5.8, 21.44], [-0.0, 0.25, 21.6], [-1.68, 5.88, 23.72], [-0.0, 3.87, 23.88], [-0.0, 0.33, 23.88], [-1.68, 1.85, 24.04], [-13.48, 0.42, 26.09], [-1.65, 5.51, 26.29], [-1.67, 1.85, 26.3], [-13.46, 3.46, 26.43], [-1.68, 1.98, 28.5], [-3.32, 0.02, 28.94], [-3.21, 3.48, 28.56], [-1.69, 4.95, 28.65], [-10.12, 1.75, 6.82], [-11.79, 6.74, 6.6], [-11.79, 3.19, 7.03], [-10.12, 4.77, 7.04], [-11.8, 3.31, 9.11], [-10.11, 1.27, 9.27], [-10.11, 4.92, 9.24], [-11.8, 6.38, 9.4], [-10.11, 4.93, 11.53], [-11.79, 2.92, 11.69], [-11.79, 6.46, 11.69], [-10.11, 0.91, 11.85], [-11.79, 6.54, 13.97], [-10.11, 4.52, 14.13], [-10.11, 0.99, 14.13], [-11.79, 2.51, 14.29], [-10.11, 1.07, 16.4], [-11.79, 6.13, 16.57], [-11.79, 2.59, 16.57], [-10.11, 4.11, 16.73], [-11.79, 2.67, 18.84], [-10.11, 0.66, 19.0], [-10.11, 4.2, 19.0], [-11.79, 5.72, 19.16], [-10.11, 4.28, 21.28], [-11.79, 2.26, 21.44], [-11.79, 5.8, 21.44], [-10.11, 0.25, 21.6], [-11.79, 5.88, 23.72], [-10.11, 3.87, 23.88], [-10.11, 0.33, 23.88], [-11.79, 1.85, 24.04], [-10.11, 0.42, 26.16], [-11.8, 5.54, 26.34], [-11.81, 1.89, 26.33], [-10.11, 3.5, 26.48], [-11.85, 2.03, 28.48], [-0.0, 0.06, 29.35], [-13.47, 3.57, 28.53], [-11.85, 5.01, 28.79], [-7.05, 3.74, 51.0], [-7.04, 6.83, 51.0], [-7.3, 1.75, 50.65], [-3.76, 5.28, 50.76], [-9.16, 1.74, 50.16], [-7.23, 5.28, 50.1], [-1.5, 3.75, 49.84], [-1.51, 6.83, 49.84], [-1.77, 1.75, 49.44], [-2.49, 5.29, 49.65], [-12.3, 5.29, 49.36], [-8.85, 5.29, 49.42], [-6.38, 1.74, 48.97], [-13.01, 6.95, 48.95], [-13.0, 3.62, 48.94], [-6.14, 5.28, 48.72], [-3.57, 1.75, 48.93], [-0.02, 1.75, 48.67], [-9.9, 1.75, 48.56], [-10.58, 5.29, 48.54], [-10.93, 3.18, 48.42], [-10.92, 0.32, 48.4], [-5.0, 1.74, 47.91], [-3.18, 5.29, 48.02], [-8.69, 1.77, 47.29], [-4.94, 5.28, 47.17], [-5.09, 3.18, 46.88], [-5.09, 0.31, 46.87], [-0.04, 3.83, 46.88], [-0.07, 6.72, 46.89], [-0.24, 1.74, 46.71], [-10.17, 5.29, 46.57], [-2.05, 1.74, 45.95], [-0.23, 5.28, 45.87], [-7.9, 3.87, 45.48], [-7.91, 6.73, 45.48], [-8.2, 1.75, 45.42], [-8.94, 5.29, 45.32], [-5.2, 5.28, 45.22], [-1.84, 5.26, 45.18], [-12.61, 1.72, 45.13], [-5.86, 7.05, 44.83], [-5.86, 3.51, 44.83], [-12.59, 5.31, 44.53], [-9.88, 1.78, 44.48], [-6.51, 1.75, 44.44], [-2.78, 1.73, 44.34], [-3.52, 5.28, 44.24], [-3.81, 3.15, 44.18], [-3.81, 0.29, 44.18], [-11.49, 1.75, 43.78], [-9.68, 5.28, 43.72], [-1.54, 1.77, 43.1], [-11.46, 5.28, 42.94], [-11.69, 3.17, 42.73], [-11.72, 0.32, 42.74], [-6.42, 3.86, 42.71], [-6.38, 6.71, 42.7], [-6.63, 1.75, 42.5], [-3.08, 5.26, 42.35], [-8.42, 1.75, 41.73], [-6.61, 5.28, 41.66], [-0.81, 3.87, 41.26], [-0.81, 6.73, 41.26], [-1.1, 1.75, 41.2], [-1.84, 5.29, 41.1], [-11.58, 5.28, 41.0], [-8.22, 5.26, 40.96], [-5.51, 1.72, 40.91], [-12.24, 7.05, 40.61], [-12.24, 3.51, 40.61], [-5.49, 5.31, 40.31], [-2.78, 1.78, 40.26], [-12.89, 1.75, 40.22], [-9.15, 1.73, 40.12], [-9.9, 5.28, 40.02], [-10.19, 3.15, 39.96], [-10.19, 0.29, 39.96], [-4.39, 1.75, 39.56], [-2.58, 5.28, 39.5], [-7.92, 1.77, 38.87], [-4.36, 5.28, 38.72], [-4.59, 3.17, 38.51], [-4.62, 0.32, 38.52], [-12.8, 3.86, 38.49], [-12.76, 6.71, 38.48], [-13.01, 1.75, 38.28], [-9.46, 5.26, 38.13], [-1.32, 1.75, 37.51], [-12.99, 5.28, 37.44], [-7.18, 3.87, 37.04], [-7.19, 6.73, 37.04], [-7.48, 1.75, 36.98], [-8.22, 5.29, 36.88], [-4.48, 5.28, 36.78], [-1.12, 5.26, 36.74], [-11.89, 1.72, 36.69], [-5.14, 7.05, 36.39], [-5.14, 3.51, 36.39], [-11.87, 5.31, 36.09], [-9.16, 1.78, 36.04], [-5.79, 1.75, 36.0], [-2.06, 1.73, 35.9], [-2.8, 5.28, 35.8], [-3.07, 3.18, 35.7], [-3.11, 0.32, 35.72], [-10.78, 1.76, 35.35], [-8.92, 5.28, 35.23], [-0.78, 1.74, 34.66], [-10.7, 5.25, 34.48], [-11.03, 3.19, 34.28], [-10.99, 0.29, 34.32], [-6.38, 3.94, 34.61], [-6.62, 6.85, 34.15], [-6.55, 1.8, 34.24], [-2.07, 5.41, 33.94], [-8.23, 2.04, 33.24], [-6.62, 5.22, 33.44], [-0.77, 3.73, 32.03], [-0.14, 6.5, 31.93], [-0.55, 1.86, 32.73], [-1.48, 5.35, 32.3], [-10.86, 5.31, 32.36], [-7.94, 4.77, 32.34], [-4.84, 2.09, 33.3], [-11.7, 7.05, 32.42], [-11.48, 3.44, 32.21], [-5.15, 5.14, 32.49], [-2.32, 1.12, 32.28], [-12.28, 1.72, 31.93], [-8.39, 2.08, 31.5], [-9.21, 5.24, 30.98], [-9.85, 3.05, 30.99], [-8.72, 0.36, 31.07], [-3.95, 1.69, 31.87], [-2.77, 5.69, 31.16], [-6.82, 2.54, 30.83], [-4.64, 4.96, 30.71], [-3.69, 3.11, 30.82], [-4.8, 0.43, 30.95]], "relaxed_positions_A": [[-6.75, 1.75, 6.82], [-8.42, 6.74, 6.6], [-8.42, 3.19, 7.03], [-6.75, 4.77, 7.04], [-8.43, 3.31, 9.11], [-6.74, 1.27, 9.27], [-6.74, 4.92, 9.24], [-8.43, 6.38, 9.4], [-6.74, 4.93, 11.53], [-8.42, 2.92, 11.69], [-8.42, 6.46, 11.69], [-6.74, 0.91, 11.85], [-8.42, 6.54, 13.97], [-6.74, 4.52, 14.13], [-6.74, 0.99, 14.13], [-8.42, 2.51, 14.29], [-6.74, 1.07, 16.4], [-8.42, 6.13, 16.57], [-8.42, 2.59, 16.57], [-6.74, 4.11, 16.73], [-8.42, 2.67, 18.84], [-6.74, 0.66, 19.0], [-6.74, 4.2, 19.0], [-8.42, 5.72, 19.16], [-6.74, 4.28, 21.28], [-8.42, 2.26, 21.44], [-8.42, 5.8, 21.44], [-6.74, 0.25, 21.6], [-8.42, 5.88, 23.72], [-6.74, 3.87, 23.88], [-6.74, 0.33, 23.88], [-8.42, 1.85, 24.04], [-6.74, 0.41, 26.16], [-8.42, 5.53, 26.39], [-8.43, 1.88, 26.34], [-6.75, 3.5, 26.48], [-8.42, 2.05, 28.52], [-10.14, 0.12, 28.95], [-10.23, 3.53, 28.59], [-8.45, 5.08, 28.94], [-3.38, 1.75, 6.82], [-5.05, 6.74, 6.6], [-5.05, 3.19, 7.03], [-3.38, 4.77, 7.04], [-5.06, 3.31, 9.11], [-3.37, 1.27, 9.27], [-3.37, 4.92, 9.24], [-5.06, 6.38, 9.4], [-3.37, 4.93, 11.53], [-5.05, 2.92, 11.69], [-5.05, 6.46, 11.69], [-3.37, 0.91, 11.85], [-5.05, 6.54, 13.97], [-3.37, 4.52, 14.13], [-3.37, 0.99, 14.13], [-5.05, 2.51, 14.29], [-3.37, 1.07, 16.4], [-5.05, 6.13, 16.57], [-5.05, 2.59, 16.57], [-3.37, 4.11, 16.73], [-5.05, 2.67, 18.84], [-3.37, 0.66, 19.0], [-3.37, 4.2, 19.0], [-5.05, 5.72, 19.16], [-3.37, 4.28, 21.28], [-5.05, 2.26, 21.44], [-5.05, 5.8, 21.44], [-3.37, 0.25, 21.6], [-5.05, 5.88, 23.72], [-3.37, 3.87, 23.88], [-3.37, 0.33, 23.88], [-5.05, 1.85, 24.04], [-3.36, 0.4, 26.16], [-5.04, 5.52, 26.36], [-5.03, 1.87, 26.31], [-3.33, 3.45, 26.45], [-5.08, 2.05, 28.42], [-6.67, 0.15, 29.13], [-6.68, 3.45, 28.56], [-5.08, 5.07, 28.85], [-0.01, 1.75, 6.82], [-1.68, 6.74, 6.6], [-1.68, 3.19, 7.03], [-0.01, 4.77, 7.04], [-1.69, 3.31, 9.11], [-13.48, 1.27, 9.27], [-0.0, 4.92, 9.24], [-1.69, 6.38, 9.4], [0.0, 4.93, 11.53], [-1.68, 2.92, 11.69], [-1.68, 6.46, 11.69], [0.0, 0.91, 11.85], [-1.68, 6.54, 13.97], [0.0, 4.52, 14.13], [0.0, 0.99, 14.13], [-1.68, 2.51, 14.29], [0.0, 1.07, 16.4], [-1.68, 6.13, 16.57], [-1.68, 2.59, 16.57], [0.0, 4.11, 16.73], [-1.68, 2.67, 18.84], [0.0, 0.66, 19.0], [0.0, 4.2, 19.0], [-1.68, 5.72, 19.16], [0.0, 4.28, 21.28], [-1.68, 2.26, 21.44], [-1.68, 5.8, 21.44], [0.0, 0.25, 21.6], [-1.68, 5.88, 23.72], [0.0, 3.87, 23.88], [0.0, 0.33, 23.88], [-1.68, 1.85, 24.04], [-13.47, 0.43, 26.12], [-1.66, 5.52, 26.31], [-1.66, 1.85, 26.29], [-13.46, 3.46, 26.46], [-1.66, 2.0, 28.53], [-3.3, 0.04, 28.98], [-3.22, 3.49, 28.55], [-1.66, 4.97, 28.7], [-10.12, 1.75, 6.82], [-11.79, 6.74, 6.6], [-11.79, 3.19, 7.03], [-10.12, 4.77, 7.04], [-11.8, 3.31, 9.11], [-10.11, 1.27, 9.27], [-10.11, 4.92, 9.24], [-11.8, 6.38, 9.4], [-10.11, 4.93, 11.53], [-11.79, 2.92, 11.69], [-11.79, 6.46, 11.69], [-10.11, 0.91, 11.85], [-11.79, 6.54, 13.97], [-10.11, 4.52, 14.13], [-10.11, 0.99, 14.13], [-11.79, 2.51, 14.29], [-10.11, 1.07, 16.4], [-11.79, 6.13, 16.57], [-11.79, 2.59, 16.57], [-10.11, 4.11, 16.73], [-11.79, 2.67, 18.84], [-10.11, 0.66, 19.0], [-10.11, 4.2, 19.0], [-11.79, 5.72, 19.16], [-10.11, 4.28, 21.28], [-11.79, 2.26, 21.44], [-11.79, 5.8, 21.44], [-10.11, 0.25, 21.6], [-11.79, 5.88, 23.72], [-10.11, 3.87, 23.88], [-10.11, 0.33, 23.88], [-11.79, 1.85, 24.04], [-10.1, 0.42, 26.18], [-11.81, 5.54, 26.34], [-11.81, 1.88, 26.31], [-10.12, 3.49, 26.49], [-11.8, 2.03, 28.52], [0.01, 0.06, 29.32], [-13.48, 3.58, 28.54], [-11.81, 5.01, 28.81], [-7.13, 3.78, 51.1], [-7.12, 6.87, 51.1], [-7.38, 1.79, 50.75], [-3.84, 5.32, 50.86], [-9.24, 1.78, 50.26], [-7.31, 5.33, 50.2], [-1.58, 3.8, 49.94], [-1.59, 6.87, 49.94], [-1.85, 1.79, 49.54], [-2.57, 5.33, 49.75], [-12.38, 5.33, 49.46], [-8.93, 5.33, 49.52], [-6.46, 1.78, 49.07], [-13.09, 6.99, 49.05], [-13.08, 3.66, 49.04], [-6.22, 5.32, 48.82], [-3.65, 1.79, 49.03], [-0.1, 1.79, 48.77], [-9.98, 1.79, 48.66], [-10.66, 5.33, 48.64], [-11.01, 3.23, 48.52], [-11.01, 0.36, 48.5], [-5.08, 1.79, 48.01], [-3.26, 5.33, 48.12], [-8.77, 1.81, 47.39], [-5.02, 5.33, 47.27], [-5.17, 3.22, 46.98], [-5.17, 0.35, 46.97], [-0.12, 3.87, 46.98], [-0.15, 6.76, 46.99], [-0.32, 1.78, 46.81], [-10.25, 5.33, 46.67], [-2.13, 1.78, 46.05], [-0.32, 5.32, 45.97], [-7.99, 3.92, 45.58], [-7.99, 6.77, 45.58], [-8.28, 1.79, 45.52], [-9.02, 5.34, 45.42], [-5.28, 5.32, 45.32], [-1.92, 5.3, 45.28], [-12.69, 1.76, 45.23], [-5.94, 7.1, 44.93], [-5.94, 3.56, 44.93], [-12.67, 5.35, 44.63], [-9.96, 1.82, 44.58], [-6.59, 1.79, 44.54], [-2.86, 1.78, 44.44], [-3.6, 5.32, 44.34], [-3.89, 3.2, 44.28], [-3.89, 0.34, 44.28], [-11.57, 1.79, 43.88], [-9.76, 5.32, 43.82], [-1.62, 1.81, 43.2], [-11.54, 5.32, 43.04], [-11.77, 3.21, 42.83], [-11.8, 0.36, 42.84], [-6.5, 3.9, 42.81], [-6.46, 6.75, 42.8], [-6.71, 1.79, 42.6], [-3.16, 5.3, 42.45], [-8.5, 1.79, 41.83], [-6.69, 5.32, 41.76], [-0.89, 3.92, 41.36], [-0.89, 6.77, 41.36], [-1.18, 1.79, 41.3], [-1.92, 5.34, 41.2], [-11.66, 5.32, 41.1], [-8.3, 5.3, 41.06], [-5.59, 1.76, 41.01], [-12.32, 7.1, 40.71], [-12.32, 3.56, 40.71], [-5.57, 5.35, 40.41], [-2.86, 1.82, 40.36], [-12.97, 1.79, 40.32], [-9.24, 1.78, 40.22], [-9.98, 5.32, 40.12], [-10.27, 3.2, 40.06], [-10.27, 0.34, 40.06], [-4.47, 1.79, 39.66], [-2.66, 5.32, 39.6], [-8.0, 1.81, 38.98], [-4.44, 5.32, 38.82], [-4.67, 3.21, 38.61], [-4.7, 0.36, 38.62], [-12.88, 3.9, 38.59], [-12.84, 6.75, 38.58], [-13.09, 1.79, 38.38], [-9.54, 5.3, 38.23], [-1.4, 1.79, 37.61], [-13.07, 5.32, 37.54], [-7.27, 3.92, 37.14], [-7.27, 6.77, 37.14], [-7.56, 1.79, 37.08], [-8.3, 5.34, 36.98], [-4.56, 5.32, 36.88], [-1.2, 5.3, 36.84], [-11.97, 1.76, 36.79], [-5.22, 7.1, 36.49], [-5.22, 3.56, 36.49], [-11.95, 5.35, 36.19], [-9.24, 1.82, 36.14], [-5.87, 1.79, 36.1], [-2.14, 1.78, 36.0], [-2.88, 5.32, 35.9], [-3.16, 3.22, 35.82], [-3.2, 0.36, 35.86], [-10.85, 1.77, 35.44], [-9.03, 5.33, 35.36], [-0.89, 1.76, 34.75], [-10.81, 5.26, 34.54], [-11.09, 3.19, 34.4], [-11.08, 0.32, 34.43], [-6.48, 3.97, 34.7], [-6.51, 6.85, 34.39], [-6.6, 1.83, 34.3], [-2.2, 5.48, 34.04], [-8.2, 1.98, 33.19], [-6.72, 5.29, 33.57], [-0.92, 3.78, 32.17], [-0.32, 6.58, 31.98], [-0.65, 1.88, 32.75], [-1.61, 5.4, 32.39], [-11.23, 5.29, 32.65], [-8.2, 5.07, 32.6], [-4.95, 2.17, 33.34], [-11.87, 7.05, 32.52], [-11.54, 3.47, 32.21], [-5.39, 5.14, 32.46], [-2.43, 1.15, 32.37], [-12.35, 1.76, 32.04], [-8.37, 2.07, 31.44], [-8.6, 5.16, 30.78], [-9.82, 3.1, 31.06], [-8.57, 0.35, 30.97], [-4.05, 1.73, 31.91], [-2.91, 5.68, 31.25], [-6.86, 2.77, 30.88], [-4.74, 4.96, 30.7], [-3.76, 3.12, 30.85], [-4.88, 0.49, 30.98]], "largest_force_eV_per_A": 0.071}, "notes_on_the_results": {"warnings": ["Zn₃Mo₂O₉'s bare levels, and so the dipole, are those of its partly filled plane, and may be far from a real surface's. So may the line-up, where the crystals hardly bond.", "The joined cell has rearranged, moving an atom of O in Zn₃Mo₂O₉ by 1.2 Å, and another search could end elsewhere."]}, "run_times": ["structure search with the learned potential PET-MAD and D3 (300 atoms): 893 s on 16 vCPUs (AMD EPYC).", "r²SCAN+rVV10 potentials and edges of a bulk crystal in our DFT code, 2 runs (4 to 28 atoms): 5 to 9 s each on 16 vCPUs (AMD EPYC).", "HSE06 band edges of a bulk crystal in our DFT code (4 atoms): 13 s on 16 vCPUs (AMD EPYC).", "HSE06 band edges of a bulk crystal in our DFT code (28 atoms): 12 s on 60 vCPUs (AMD EPYC).", "r²SCAN+rVV10 relaxation of a slab in our DFT code, 3 runs (140 to 300 atoms): 120 to 2,539 s each on 16 vCPUs (AMD EPYC, Intel Xeon).", "r²SCAN+rVV10 single point of a slab in our DFT code (300 atoms): 458 s on 60 vCPUs (AMD EPYC).", "r²SCAN+rVV10 single point of a slab in our DFT code, 2 runs (140 to 160 atoms): 111 to 114 s each on 16 vCPUs (AMD EPYC, Intel Xeon)."]}